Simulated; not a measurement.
{"series": "Ordered monolayers: R = butyl; bare Ni(111); 4.81 molecules per nm²", "what_changes": "the head", "about": "These values are gathered from the members' own records, and the series may have further members that aren't given here. A pair of members is compared in the methods that have both. The methods disagree on it if two put it in opposite orders, each by more than any stated margin, and it's otherwise too close to tell if one is within that margin. Signs are counted likewise. A percentage is null where the mean size is within the margin. Agreement between methods doesn't show that they're right.", "quantities": [{"quantity": "the energy of the equation, per molecule, in eV", "methods_and_checks": ["Plane-wave PAW DFT in VASP 6.6.1, at 0 K with no vibrations. rev-vdW-DF2 relaxed the structures, and r²SCAN+rVV10, optB88-vdW and BEEF-vdW are single points on those. These calculations missed our marks against measured monolayers, as their changes of work function are off by 69 to 87%, mostly too negative, and their energies are unchecked. A second, harder search of 55 random layers found a packing over 0.1 eV lower for 3 of them, by up to 0.3 eV (16%). It moved their changes of work function, which depend strongly on the packing, by about 0.14 eV (12%) on average, and by up to 1.6 eV."], "members": [{"member": "R–COOH → RCOO* + ½ H₂", "rev-vdW-DF2": -1.15, "r²SCAN+rVV10": -1.46, "optB88-vdW": -1.39, "BEEF-vdW": -0.86}, {"member": "R–NH₂ → RNH₂*", "rev-vdW-DF2": -1.1, "r²SCAN+rVV10": -1.17, "optB88-vdW": -1.23, "BEEF-vdW": -0.7}, {"member": "R–OH → RO* + ½ H₂", "rev-vdW-DF2": -0.83, "r²SCAN+rVV10": -1.25, "optB88-vdW": -1.02, "BEEF-vdW": -0.42}, {"member": "R–SH → RS* + ½ H₂", "rev-vdW-DF2": -1.94, "r²SCAN+rVV10": -2.06, "optB88-vdW": -2.02, "BEEF-vdW": -1.47}, {"member": "R–SO₃H → RSO₃* + ½ H₂", "rev-vdW-DF2": -1.34, "r²SCAN+rVV10": -1.77, "optB88-vdW": -1.64, "BEEF-vdW": -0.89}], "agreement": {"margin": 0.1, "all methods": {"on_each_member's_sign": {"agree": 5, "disagree": 0}, "on_each_pair's_order": {"agree": 7, "disagree": 0, "too_close_to_tell": 3}}, "r²SCAN+rVV10 against rev-vdW-DF2": {"on_each_member's_sign": {"agree": 5, "disagree": 0}, "on_each_pair's_order": {"agree": 8, "disagree": 0, "too_close_to_tell": 2}, "mean_difference": -0.27, "mean_absolute_difference_as_percent_of_the_mean_size": 21.2, "mean_absolute_difference_in_changes_between_members_as_percent_of_their_mean_size": 41.5}, "optB88-vdW against rev-vdW-DF2": {"on_each_member's_sign": {"agree": 5, "disagree": 0}, "on_each_pair's_order": {"agree": 9, "disagree": 0, "too_close_to_tell": 1}, "mean_difference": -0.188, "mean_absolute_difference_as_percent_of_the_mean_size": 14.8, "mean_absolute_difference_in_changes_between_members_as_percent_of_their_mean_size": 22.4}, "BEEF-vdW against rev-vdW-DF2": {"on_each_member's_sign": {"agree": 5, "disagree": 0}, "on_each_pair's_order": {"agree": 8, "disagree": 0, "too_close_to_tell": 2}, "mean_difference": 0.404, "mean_absolute_difference_as_percent_of_the_mean_size": 31.8, "mean_absolute_difference_in_changes_between_members_as_percent_of_their_mean_size": 16.7}}}, {"quantity": "the change of work function, in eV", "methods_and_checks": ["Plane-wave PAW DFT in VASP 6.6.1, at 0 K with no vibrations. rev-vdW-DF2 relaxed the structures, and r²SCAN+rVV10, optB88-vdW and BEEF-vdW are single points on those. These calculations missed our marks against measured monolayers, as their changes of work function are off by 69 to 87%, mostly too negative, and their energies are unchecked. A second, harder search of 55 random layers found a packing over 0.1 eV lower for 3 of them, by up to 0.3 eV (16%). It moved their changes of work function, which depend strongly on the packing, by about 0.14 eV (12%) on average, and by up to 1.6 eV."], "members": [{"member": "R–COOH → RCOO* + ½ H₂", "rev-vdW-DF2": -1.57, "r²SCAN+rVV10": -1.45, "optB88-vdW": -1.5, "BEEF-vdW": -1.36}, {"member": "R–NH₂ → RNH₂*", "rev-vdW-DF2": -3.15, "r²SCAN+rVV10": -3.06, "optB88-vdW": -3.14, "BEEF-vdW": -3.06}, {"member": "R–OH → RO* + ½ H₂", "rev-vdW-DF2": -2.22, "r²SCAN+rVV10": -1.92, "optB88-vdW": -2.18, "BEEF-vdW": -2.05}, {"member": "R–SH → RS* + ½ H₂", "rev-vdW-DF2": -1.67, "r²SCAN+rVV10": -1.52, "optB88-vdW": -1.62, "BEEF-vdW": -1.47}, {"member": "R–SO₃H → RSO₃* + ½ H₂", "rev-vdW-DF2": -0.66, "r²SCAN+rVV10": -0.51, "optB88-vdW": -0.61, "BEEF-vdW": -0.46}], "agreement": {"margin": 0.3, "all methods": {"on_each_member's_sign": {"agree": 5, "disagree": 0}, "on_each_pair's_order": {"agree": 9, "disagree": 0, "too_close_to_tell": 1}}, "r²SCAN+rVV10 against rev-vdW-DF2": {"on_each_member's_sign": {"agree": 5, "disagree": 0}, "on_each_pair's_order": {"agree": 9, "disagree": 0, "too_close_to_tell": 1}, "mean_difference": 0.162, "mean_absolute_difference_as_percent_of_the_mean_size": 8.7, "mean_absolute_difference_in_changes_between_members_as_percent_of_their_mean_size": 8.0}, "optB88-vdW against rev-vdW-DF2": {"on_each_member's_sign": {"agree": 5, "disagree": 0}, "on_each_pair's_order": {"agree": 9, "disagree": 0, "too_close_to_tell": 1}, "mean_difference": 0.044, "mean_absolute_difference_as_percent_of_the_mean_size": 2.4, "mean_absolute_difference_in_changes_between_members_as_percent_of_their_mean_size": 2.3}, "BEEF-vdW against rev-vdW-DF2": {"on_each_member's_sign": {"agree": 5, "disagree": 0}, "on_each_pair's_order": {"agree": 9, "disagree": 0, "too_close_to_tell": 1}, "mean_difference": 0.174, "mean_absolute_difference_as_percent_of_the_mean_size": 9.4, "mean_absolute_difference_in_changes_between_members_as_percent_of_their_mean_size": 4.8}}}]}